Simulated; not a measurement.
{"formula": "Ag3RhF6", "space_group": "P2_1/c", "property": "Bader charges", "method": {"name": "r²SCAN, with Bader's analysis of the density", "program": "our DFT code", "known_error": "In our tests on over 100 crystals, our DFT code's and VASP's mean charges of an element differed by 0.01 e in the median, and by about 0.3 e at most, in perchlorates, where our DFT code's match a calculation with all the electrons."}, "notes": ["A Bader charge is not an oxidation state: in a salt it's usually smaller, and in an alloy it also counts how the atoms share the space.", "Our own script averages the atoms' charges, and gives any maximum of the density on a bond between two like atoms of a non-metal or metalloid to those atoms.", "The remaining notes are on the crystal's structure and ground state.", "r²SCAN puts Cu's and Ag's filled d levels too high, so such a compound's gap is typically 1 to 2 eV too narrow, and can close."], "values": {"mean_charges_e": {"Ag": 0.81, "Rh": 1.63, "F": -0.68}, "mean_basin_volumes_Å3": {"Ag": 18.2, "Rh": 11.7, "F": 12.3}}, "structure": {"cell": {"a": 5.704, "b": 6.183, "c": 9.381, "beta": 121.79}, "sites": [["Ag", "2a", 0, 0, 0], ["Ag", "4e", 0.2074, 0.0722, 0.7479], ["Rh", "2d", 0.5, 0, 0.5], ["F", "4e", 0.1669, 0.1651, 0.4521], ["F", "4e", 0.2652, 0.7359, 0.4212], ["F", "4e", 0.4072, 0.0644, 0.2683]], "relaxed_in": "r²SCAN", "starting_structure": "a guess, made by putting other elements into another crystal's structure, and relaxing or resizing it with learned potentials"}, "ground_state": {"method": "r²SCAN", "program": "our DFT code", "energy_above_hull_meV_per_atom": 0, "magnetic_order": "none"}, "run_times": {"this_property": ["Our DFT code, r²SCAN single point with Bader charges (20 atoms, 140 k-points): 14 s on 16 vCPUs (AMD EPYC)."]}}